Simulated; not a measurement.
{"formula": "Mg3MoN3", "space_group": "Cmcm", "property": "surface energy and band edges", "of": {"face": "(1 0 0)", "termination": "Mg, with N at 0.10 Å beneath it as cut"}, "method": {"name": "r²SCAN on a slab, with HSE06 for the band edges that are marked so", "program": "dft"}, "notes": ["Those differ slightly, which adds to the error of any difference between the runs, and can by itself fail a check.", "The cut parts a slightly buckled plane of atoms, and a face that ends in the whole plane can have very different values.", "The cut breaks 29.7 Mg–N (2.15 to 2.37 Å) bonds per nm², for the two new faces together.", "The slab is bare and stoichiometric. A learned potential (PET-OMat) chose its cut and starting positions, from which r²SCAN relaxed it, with its middle held.", "The remaining notes are on the crystal's structure and ground state.", "r²SCAN can choose the wrong magnetic order, or give one to a crystal that really has none."], "caution": "Some of these results are doubtful; see the notes after them.", "structure": {"cell": {"a": 8.281, "b": 9.067, "c": 4.449}, "sites": [["Mg", "4c", 0, 0.1077, 0.25], ["Mg", "8g", 0.24, 0.3799, 0.25], ["Mo", "4c", 0, 0.6603, 0.25], ["N", "4c", 0, 0.8719, 0.25], ["N", "8g", 0.2275, 0.6198, 0.25]], "relaxed_in": "r²SCAN", "starting_structure": "a guess, made by putting other elements into a known structure and scaling its cell", "slab": {"atoms": 70, "thickness_A": 20.7, "surface_cell": {"a": 4.45, "b": 9.07, "gamma": 90.0}}}, "values": {"surface_energy_J_per_m2": null, "ionisation_energy_eV": null, "electron_affinity_eV": null}, "ground_state": {"method": "r²SCAN", "program": "dft", "energy_above_hull_meV_per_atom": 217, "magnetic_order": "antiferromagnetic"}, "notes_on_the_results": {"notes": ["The slab, or the cell that it's set against, may not have kept the crystal's state of spins and orbitals, since the slab has under a quarter of that cell's gap. So its figures are unreliable, and none is given as a value.", "The remaining notes are on the crystal's structure and ground state.", "Calculated moments can open a gap as narrow as this crystal's in one that is really a metal, as r²SCAN's do in TaSe₂, though a real gap may also be wider."], "on_the_method": {"known_error": "None applies, since it gives no value."}}, "run_times": {"this_property": ["The learned potential PET-OMat, first guess at the structure, which DFT may not use (14 atoms): 9 s on 4 vCPUs (AMD EPYC).", "The learned potential PET-OMat, screening and relaxations of candidate slabs, 3 runs (at most 96 atoms): from 46 s (1 face) to 3.5 min (12 faces) on 16 vCPUs, summing to 5.2 min.", "r²SCAN relaxation in a fixed cell, 6 runs (spin-polarised, cell with vacuum): from 37 s (42 atoms, 15 k-points, 7 steps) to 95 s (70 atoms, 16 k-points, 6 steps) on 16 vCPUs (AMD EPYC), summing to 5.9 min.", "r²SCAN single point, 11 runs (spin-polarised): from 13 s (14 atoms, 224 k-points) to 94 s (70 atoms, 28 k-points, cell with vacuum) on 16 vCPUs (AMD EPYC), summing to 8.1 min.", "r²SCAN single point (14 atoms, 200 k-points, spin-polarised): 31 s on 4 vCPUs (AMD EPYC).", "r²SCAN single point with band energies, 3 runs (70 atoms, spin-polarised, cell with vacuum): from 1.9 min (25 k-points, bands at 13 k-points) to 2.8 min (28 k-points, bands at 21 k-points) on 16 vCPUs (AMD EPYC), summing to 6.8 min.", "r²SCAN single point with band energies, 2 runs (14 atoms, bands at 1 k-point, spin-polarised): 16 s (54 k-points) and 25 s (128 k-points) on 4 vCPUs (AMD EPYC).", "HSE06 single point with band energies, 3 runs (14 atoms, 54 k-points, spin-polarised): from 40 s (bands at 4 k-points) to 52 s (bands at 7 k-points) on 16 vCPUs (AMD EPYC), summing to 2.3 min.", "PBEsol+U single point, 2 runs (14 atoms, 16 k-points, spin-polarised): 8 s each on 4 vCPUs (AMD EPYC).", "PBEsol+U search for the lowest filling of the orbitals (14 atoms, 16 k-points, spin-polarised, light settings): 11 s on 4 vCPUs (AMD EPYC).", "HSE06 single point with band energies (14 atoms, 54 k-points, bands at 4 k-points, spin-polarised): 3.3 min on 16 vCPUs (AMD EPYC).", "HSE06 single point, 3 runs (42 atoms, spin-polarised, cell with vacuum): from 2.8 min to 3.6 min (both of those: 8 k-points) on 16 vCPUs (AMD EPYC), summing to 9.2 min.", "Together these used 11 vCPU-hours.", "These runs were for 3 cuts of its faces together."]}}